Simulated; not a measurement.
{"formula": "Fr2AgCl4", "space_group": "P4/mmm", "property": "band gap", "method": {"name": "HSE06, without phonons or spin–orbit coupling, but for the values that name the coupling", "program": "dft", "known_error": "We have no test on such magnets, and in our tests on 44 magnetic insulators of 3d metals HSE06 missed the measured gap by 0.7 eV on average."}, "notes": ["Whether the gap is direct is judged in the zone of the magnetic cell, which is twice as large as the crystal's primitive cell and folds its bands.", "That is with the moments along c, and is only an estimate, since a magnet's band edges may be other states in the two methods.", "The remaining notes are on the crystal's structure and ground state.", "Nearly all the compounds of Fr from which the hull is built are copies of like elements' compounds, so a missing competing phase is likelier than usual.", "r²SCAN+rVV10 can choose the wrong magnetic order, or give one to a crystal that really has none."], "values": {"band_gap_eV": 1.71, "gap_type": "indirect, but nearly direct", "least_direct_gap_eV": 1.73, "band_gap_with_spin_orbit_eV": 1.71, "sizes_of_the_largest_moments_within_atomic_spheres_μB": {"Ag": 0.39, "Cl": 0.13}}, "structure": {"cell": {"a": 7.764, "c": 4.562}, "sites": [["Fr", "2e", 0, 0.5, 0.5], ["Ag", "1a", 0, 0, 0], ["Cl", "4j", 0.2225, 0.2225, 0]], "relaxed_in": "r²SCAN+rVV10", "starting_structure": "a guess, made by putting other elements into another crystal's structure, with its cell estimated from like compounds, by learned potentials and a fit to DFT's volumes"}, "ground_state": {"method": "r²SCAN+rVV10", "program": "dft", "energy_above_hull_meV_per_atom": 81, "band_gap_eV": 0.74, "band_gap_with_spin_orbit_eV": 0.74, "magnetic_order": "antiferromagnetic"}, "notes_on_the_results": {"notes": ["Spin–orbit coupling doesn't change the gap in r²SCAN+rVV10 on this structure, and so is taken not to change HSE06's."]}, "run_times": {"this_property": ["HSE06 single point with band energies (14 atoms, 2×2×2 k-mesh, bands at 3 k-points, spin-polarised): 27 s on 32 vCPUs (Intel Xeon)."]}}